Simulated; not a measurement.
{"formula": "RbV2SbO8", "space_group": "C2/m", "property": "orbital make-up of the electronic states", "method": {"name": "r²SCAN, with Löwdin's projections of the states", "program": "our DFT code", "known_error": "In our tests on 61 crystals, our DFT code and VASP agreed within 0.05 eV on a centre and 1 point on a share nine times in ten, but another choice of orbitals often changes a share by 10 to 60% of itself, and typically moves a centre by 0.1 eV, or by 0.3 for an early metal's d and 0.7 for a metal's p."}, "notes": ["Our DFT code projects the states on free atoms' orbitals, made orthogonal by Löwdin's method, and our own script averages over energy, so counts and shares are approximate.", "A shell's centre is the mean energy of the middle 80% of its filled states, over all its element's atoms, and its marks are the means around their 10% and 90% points. Its count includes its share of the bonds, so a formally empty shell has one too.", "What a shell has below the lowest energy that is counted, as in the 2s bands of N, O and F, is left out, so its count can be short.", "Energies are from the valence-band top, and states are counted down to −12 eV, or −17 for Rb 4p and Sb 5s. A shell may have gaps between its marks, so its centre is a mean and needn't be a level. Weight in a distant band can pull a mark far out, and the centre too.", "The shares of the highest filled and the lowest empty state are means over any states that are degenerate with them. Those within 0.3 eV can differ, since a flatter band nearby can outweigh that state.", "The rest of the states lies in shells that aren't named, such as most elements' outer s, or in no orbital, as between the atoms. Most metals' empty p shells aren't projected on, so their neighbours' counts and shares take in part of that weight.", "These states are calculated without spin–orbit coupling, which would split Rb 4p and Sb 5p.", "The remaining notes are on the crystal's structure and ground state.", "In a chromate or an alkali metal's vanadate, the gap in r²SCAN can be too wide, as four were by 15 to 23% in our tests."], "values": {"filled_shells": {"Rb 4p": {"electrons_per_atom": 6.0, "centre_eV": -7.82, "lower_mark_eV": -7.9, "upper_mark_eV": -7.7}, "V 3d": {"electrons_per_atom": 2.9, "centre_eV": -2.85, "lower_mark_eV": -4.7, "upper_mark_eV": -1.7}, "Sb 5s": {"electrons_per_atom": 0.6, "centre_eV": -7.89, "lower_mark_eV": -8.0, "upper_mark_eV": -7.3}, "Sb 5p": {"electrons_per_atom": 1.0, "centre_eV": -4.86, "lower_mark_eV": -5.1, "upper_mark_eV": -3.1}, "O 2p": {"electrons_per_atom": 4.9, "centre_eV": -1.99, "lower_mark_eV": -4.6, "upper_mark_eV": -0.5}}, "shares_within_0.3_eV_of_the_valence_band_top_percent": {"O 2p": 99, "the rest": 1}, "shares_within_0.3_eV_of_the_conduction_band_bottom_percent": {"V 3d": 60, "O 2p": 19, "Sb 5s": 12, "Sb 5p": 1, "the rest": 8}, "shares_of_the_highest_filled_state_percent": {"O 2p": 99, "the rest": 1}, "shares_of_the_lowest_empty_state_percent": {"V 3d": 60, "O 2p": 18, "Sb 5s": 13, "Sb 5p": 1, "the rest": 8}}, "structure": {"cell": {"a": 8.816, "b": 5.634, "c": 8.119, "beta": 94.5}, "sites": [["Rb", "2a", 0, 0, 0], ["V", "4i", 0.3728, 0, 0.6957], ["Sb", "2c", 0, 0, 0.5], ["O", "4i", 0.2224, 0, 0.5472], ["O", "4i", 0.3189, 0, 0.8805], ["O", "8j", 0.0177, 0.242, 0.3275]], "relaxed_in": "r²SCAN", "starting_structure": "a guess, made by putting other elements into another crystal's structure, and relaxing or resizing it with learned potentials"}, "ground_state": {"method": "r²SCAN", "program": "our DFT code", "energy_above_hull_meV_per_atom": 0, "magnetic_order": "none"}, "notes_on_the_results": {"notes": ["The highest energy at which Rb 4p holds most of the states is −7.68 eV, and the next band begins 2.50 eV above that."]}, "run_times": {"this_property": ["Our DFT code, r²SCAN single point with density of states (12 atoms, 108 k-points, 1,008-point k-mesh for the density of states): 32 s on 16 vCPUs (Intel Xeon)."]}}